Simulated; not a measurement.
{"formula": "CsMgAlH6", "space_group": "Imma", "property": "band gap", "method": {"name": "HSE06, without phonons or spin–orbit coupling, but for the values that name the coupling", "program": "dft", "known_error": "In our tests on crystals other than halides to which it gave 4 to 6 eV, HSE06 missed 14 measured band gaps by 0.4 eV on average, nearly always too narrow, and 28 edges of absorption by as much, either way."}, "notes": ["Coordinates of k are in the reciprocal axes of the conventional cell."], "values": {"band_gap_eV": 4.62, "gap_type": "indirect", "valence_top_at": "Γ", "conduction_bottom_at": "zone-boundary point k = (0, 0.5, 0.5)", "least_direct_gap_eV": 4.73, "least_direct_gap_at": "Γ", "band_gap_with_spin_orbit_eV": 4.62}, "structure": {"cell": {"a": 6.769, "b": 6.963, "c": 9.686}, "sites": [["Cs", "4e", 0, 0.25, 0.6161], ["Mg", "4a", 0, 0, 0], ["Al", "4c", 0.25, 0.25, 0.25], ["H", "4e", 0, 0.25, 0.3013], ["H", "4e", 0, 0.25, 0.9212], ["H", "16j", 0.209, 0.074, 0.1289]], "relaxed_in": "r²SCAN", "starting_structure": "a guess, made by putting other elements into another crystal's structure, and relaxing or resizing it with learned potentials"}, "ground_state": {"method": "r²SCAN", "program": "dft", "energy_above_hull_meV_per_atom": 0, "band_gap_eV": 4.14, "magnetic_order": "none"}, "notes_on_the_results": {"notes": ["Spin–orbit coupling doesn't change the gap in r²SCAN on this structure, and so is taken not to change HSE06's."]}, "run_times": {"this_property": ["HSE06 single point with band energies (18 atoms, 3×3×3 k-mesh, bands at 6 k-points): 11 s on 16 vCPUs (Intel Xeon).", "r²SCAN+SOC single point with band energies (18 atoms, 48 k-points, with a search for the band edges over many further k-points): 8 s on 16 vCPUs (AMD EPYC).", "Together these used 5.1 vCPU-minutes.", "Of these, the runs added for a study of the band edges with spin–orbit coupling (methods run: r²SCAN+SOC) used 2.1 vCPU-minutes.", "A calculation may also rest on runs that weren't added for it."]}}